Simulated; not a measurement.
{"material": "Pm-3m LuMg(111) on C2/m ZnV₂O₆(10-1)", "family": "metals on semiconductors and insulators", "design": {"substrate": "ZnV2O6", "film": "LuMg", "fit": 1}, "method": "One abrupt interface between two stoichiometric slabs in vacuum, at 0 K, with the film strained to the substrate. The bulk runs that line the slabs up are on that build too, but HSE06's edges are from an earlier one, and keep the places that they have there against the middle of r²SCAN+rVV10's gap. Indices are on the axes of each space group's standard setting. Each crystal was relaxed beforehand in r²SCAN+rVV10 in VASP. The learned potential PET-MAD ranked its faces and endings, and with D3 chose the arrangement, and but for magnetic metals and some other magnets set the film's thinning and inner displacements and each slab's far face, which DFT holds as they are. On earlier builds of our DFT code (PAW, 480 eV, dipole correction), r²SCAN+rVV10 first relaxed up to 6 Å on each side of the interface, and the same atoms of each slab alone, for up to three pairs of endings. The values are those of the pair with the highest work of separation less the cost of its two cuts, which is the potential's less what the bare slabs gain in DFT. Band edges are those of the unstrained bulk crystals in HSE06, plus any spin–orbit shift, lined up by the atoms' potentials in each slab's middle, and followed to the interface along any field there. The spin–orbit shifts of ZnV₂O₆ are from r²SCAN in VASP.", "check_against_measurements": {"summary": "The barriers were compared with published measurements on 249 pairs, whatever face was measured and with a pair's two barriers related by its measured gap, and were 0.45 eV off for electrons and 0.53 for holes (root mean square), with the largest misses on wide gaps. Their differences between two substrates under one metal beat predicting none, though for electrons only narrowly without the gaps of over 5 eV, but those between two metals on one substrate didn't: they were 0.44 eV off against 0.38, though 70% of those measured at 0.2 eV or more had the right sign. The works were compared with those of 62 pairs, mostly from liquid drops on ceramics or glass and then raised by 28% (the median by which the solid metals' calculated surface energies exceed their liquids' measured surface tensions), and were 0.76 J/m² too high on average, most of all on nitrides, SiC and diamond, and their differences were worse than predicting none (1.04 against 0.54 J/m²). The dipole is unchecked. Where two metals' barriers were calculated to differ by 0.65 eV or more, the measured difference was typically a third of that, so a ranking of metals is the calculation's, and may not hold in real contacts. The 25 electron barriers that were calculated at 0.6 eV or less, with 1.5 eV or more for holes, were 0.5 eV too low on average. About a fifth of the library was added after this comparison: most of its magnets, ordered alloys and semimetals, every crystal of over 24 atoms, and those with Pr, Nd or a noble gas. Eleven electron barriers with those metals, seven of them Cr's, were then 0.77 eV off, or 0.43 without Cr on BN, which was 2.2 eV too low. Three more were stopped unfinished.", "properties": {"electron barrier": {"bar": "missed, with an error in a change of substrate of 0.63 eV, against a bar of 0.40 and 1.31 for predicting no change", "least_change_taken_as_resolved": "0.65 eV"}, "hole barrier": {"bar": "missed, with an error in a change of substrate of 0.80 eV, against a bar of 0.40 and 1.71 for predicting no change", "least_change_taken_as_resolved": "0.8 eV"}}, "failed": {"a barrier's change between two metals on one substrate": "an error of 0.44 eV, against a bar of 0.40 and 0.38 for predicting no change", "work of separation": "an error in a change of 1.04 J/m², against a bar of 0.45 and 0.54 for predicting no change"}}, "known_limit": "Against measurements of liquid metals on crystals with a gap, this method's works of separation did worse than predicting no change. They are those of ideal, clean faces, and can be many times the measured ones, above all on diamond, SiC and nitrides. Our DFT code often warns that a k-mesh, which is shifted off Γ, lacks the crystal's symmetry. For 107 bulk crystals with that warning, the HSE06 gaps were within 0.1 eV of VASP's. Its effect on the slabs is untested.", "warnings": ["Nothing tests how far the two crystals would react in time, or whether this interface could be grown. Other faces, endings or oxygen contents can give very different values."], "caution": "Some of these results are doubtful; see the notes after them.", "substrate": {"formula": "ZnV2O6", "space_group": "C2/m", "lattice_lengths_A": [9.21, 3.495, 6.505], "face": "(10-1)", "cells_in_the_ending": 1, "outer_planes_before_relaxing": "O, O at 0.4 Å, VO at 0.9 Å, ZnV at 1.3 Å", "on_the_relaxed_bare_face": "each element's outermost atom lies at a depth of 0.0 Å for O, 0.7 Å for V and 1.1 Å for Zn", "hse06_gap_eV": 3.56, "r2scan_rvv10_gap_without_spin_orbit_coupling_eV": 2.41, "spin_orbit_coupling_included": true, "bare_ionisation_energy_eV": 8.49, "bare_electron_affinity_eV": 4.94}, "film": {"formula": "LuMg", "space_group": "Pm-3m", "lattice_lengths_A": [3.71, 3.71, 3.71], "face": "(111)", "cells_in_the_ending": 1, "outer_planes_before_relaxing": "Lu, Mg at 1.1 Å, Lu at 2.1 Å", "on_the_relaxed_bare_face": "each element's outermost atom lies at a depth of 0.0 Å for Lu and 0.9 Å for Mg", "note": "The lattice lengths are the unstrained crystal's, and the bare levels the strained film's.", "bare_work_function_eV": 2.95}, "fit": "4 cells of LuMg(111) on 3 of ZnV₂O₆(10-1), with [1-21] along [101], in 94.1 Å² and 210 atoms; the film is strained by −0.1% and −1.2% in the plane and +0.4% along its normal", "values": {"electron_barrier_eV": 0.33, "hole_barrier_eV": 3.23, "work_of_separation_J_per_m2": 5.36, "shortest_distance_across_A": 1.93, "interface_dipole_eV": -2.31}, "standard_errors": {"electron_barrier_eV": 0.2, "hole_barrier_eV": 0.2, "interface_dipole_eV": 0.2}, "definitions": {"electron_barrier_eV": "The substrate's conduction edge less the Fermi level.", "hole_barrier_eV": "The Fermi level less the substrate's valence edge.", "work_of_separation_J_per_m2": "The energy to part the interface into two relaxed slabs, with the film still strained.", "shortest_distance_across_A": "The shortest distance between an atom of the substrate and one of the film.", "interface_dipole_eV": "How far joining raises the film's levels against the substrate's, from where a common vacuum level puts them.", "standard_errors": "Rough allowances for tied endings, a field in a slab, charge in r²SCAN's bands or a semimetal's gap on the k-mesh. They aren't statistical, and leave out the method's own error."}, "search": ["the learned potential PET-MAD, with D3's dispersion, relaxed 32 placings of 2 pairs of endings, and has a work of separation of 4.81 J/m² for this one", "ZnV₂O₆ ends, before relaxing and in one cell of its face, in O, O at 0.4 Å, VO at 0.9 Å, ZnV at 1.3 Å", "LuMg ends, before relaxing and in one cell of its face, in Lu, Mg at 1.1 Å, Lu at 2.1 Å"], "other_endings": ["in the same DFT with LuMg ending in Mg, Lu at 1.1 Å, Mg at 2.1 Å, which ranks 1.60 J/m² behind: electron barrier 0.50 eV, hole barrier 3.05 eV, dipole −1.80 eV and work of separation 3.76 J/m², with a bare work function of 3.64 eV for LuMg and Mg–O nearest across (its joined cell's furthest atom, of O, moved 3.05 Å; less sure, for a rearranged joined cell, the start of a reaction or of mixing, a slab that may have changed form and an unsettled relaxation)"], "bonding": "shortest distance across 1.93 Å (Mg–O, the film's atom first); contacts within 1.17 times their covalent radii and 0.7 Å of both atoms' shortest: Mg–O 13.8 per nm² at 1.93–2.14 Å, Lu–O 34.0 per nm² at 2.03–2.53 Å", "structure": {"cell_A": [[0.0, 8.976, 0.0], [-10.486, 0.0, 0.0], [0.0, 0.0, 43.2]], "symbols": "O O O V Zn V O O O O O O V Zn V O O O O O O V Zn V O O O O O O V Zn V O O O O O O V Zn V O O O O O O V Zn V O O O O O O V Zn V O O O O O O V Zn V O O O O O O V Zn V O O O O O O V Zn V O O O O O O V Zn V O O O O O O V Zn V O O O O O O V Zn V O O O O O O V Zn V O O O O O O V Zn V O O O O O O V Zn V O O O O O O V Zn V O O O O O O V Zn V O O O Mg Lu Mg Lu Mg Lu Mg Lu Mg Lu Mg Lu Mg Lu Mg Lu Mg Lu Mg Lu Mg Lu Mg Lu Mg Lu Mg Lu Mg Lu Mg Lu Mg Lu Mg Lu Mg Lu Mg Lu Mg Lu Mg Lu Mg Lu Mg Lu", "substrate_atoms": 162, "positions_from_the_learned_potential_A": [[-5.21, 5.87, 6.64], [-3.5, 3.95, 6.77], [-5.19, 8.54, 7.16], [-5.36, 3.99, 7.31], [-3.5, 1.22, 7.68], [-5.21, 7.05, 7.84], [-5.23, 2.17, 7.42], [-3.48, 6.85, 8.44], [-5.34, 4.51, 8.87], [-6.98, 0.5, 9.51], [-5.23, 7.35, 9.92], [-7.01, 2.96, 10.45], [-6.99, 7.14, 10.47], [-5.24, 4.26, 10.76], [-3.5, 1.38, 10.94], [-3.5, 5.58, 11.02], [-5.25, 1.2, 11.49], [-3.5, 8.1, 11.88], [-5.24, 3.81, 12.63], [-3.5, 1.74, 13.01], [-5.24, 6.36, 13.48], [-5.24, 1.59, 13.56], [-3.5, 7.67, 13.79], [-5.24, 4.78, 14.02], [-5.24, 0.0, 14.09], [-3.5, 4.62, 14.57], [-5.24, 2.55, 14.95], [-6.99, 7.24, 15.7], [-5.24, 5.17, 16.08], [-6.99, 0.81, 16.56], [-6.99, 5.01, 16.64], [-5.24, 2.12, 16.86], [-3.5, 8.2, 17.09], [-3.5, 3.43, 17.17], [-5.24, 8.05, 17.65], [-3.5, 5.98, 18.03], [-5.24, 1.69, 18.78], [-3.48, 8.42, 19.26], [-5.21, 4.09, 20.53], [-5.27, 8.26, 19.54], [-3.66, 5.04, 19.8], [-5.23, 2.17, 20.37], [-5.54, 6.76, 20.27], [-3.42, 2.28, 21.16], [-5.27, 0.35, 21.01], [-6.46, 5.34, 22.98], [-5.55, 2.48, 22.79], [-7.48, 8.92, 24.14], [-6.56, 3.75, 21.96], [-5.88, 7.82, 22.03], [-4.63, 6.06, 23.61], [-3.57, 0.77, 23.74], [-5.22, 7.94, 24.96], [-3.83, 2.91, 25.29], [-1.71, 5.87, 6.64], [-0.0, 3.95, 6.77], [-1.69, 8.54, 7.16], [-1.87, 3.99, 7.31], [-0.0, 1.22, 7.68], [-1.72, 7.05, 7.84], [-1.73, 2.17, 7.42], [-10.47, 6.85, 8.44], [-1.85, 4.51, 8.87], [-3.48, 0.5, 9.51], [-1.74, 7.35, 9.92], [-3.51, 2.96, 10.45], [-3.49, 7.14, 10.47], [-1.74, 4.26, 10.76], [-0.0, 1.38, 10.94], [-0.0, 5.58, 11.02], [-1.75, 1.2, 11.49], [-0.0, 8.1, 11.88], [-1.75, 3.81, 12.63], [-0.0, 1.74, 13.01], [-1.75, 6.36, 13.48], [-1.75, 1.59, 13.56], [0.0, 7.67, 13.79], [-1.75, 4.78, 14.02], [-1.75, 0.0, 14.09], [0.0, 4.62, 14.57], [-1.75, 2.55, 14.95], [-3.5, 7.24, 15.7], [-1.75, 5.17, 16.08], [-3.5, 0.81, 16.56], [-3.5, 5.01, 16.64], [-1.75, 2.12, 16.86], [-0.0, 8.2, 17.09], [-0.0, 3.43, 17.17], [-1.75, 8.05, 17.65], [-0.0, 5.98, 18.03], [-1.75, 1.69, 18.78], [-10.46, 8.61, 19.15], [-1.94, 4.14, 20.07], [-1.68, 8.24, 19.64], [-0.27, 5.18, 19.8], [-1.76, 2.34, 20.31], [-1.53, 6.76, 20.35], [-0.07, 2.59, 21.14], [-1.65, 0.41, 21.04], [-3.8, 4.4, 23.07], [-1.6, 2.64, 23.44], [-3.77, 7.07, 22.48], [-3.58, 2.55, 23.01], [-2.6, 8.58, 22.43], [-0.06, 6.7, 24.17], [-9.66, 2.98, 25.1], [-3.51, 6.1, 25.09], [-0.74, 5.75, 25.64], [-8.7, 5.87, 6.64], [-6.99, 3.95, 6.77], [-8.68, 8.54, 7.16], [-8.86, 3.99, 7.31], [-6.99, 1.22, 7.68], [-8.71, 7.05, 7.84], [-8.72, 2.17, 7.42], [-6.97, 6.85, 8.44], [-8.84, 4.51, 8.87], [-10.47, 0.5, 9.51], [-8.73, 7.35, 9.92], [-0.02, 2.96, 10.45], [-10.48, 7.14, 10.47], [-8.73, 4.26, 10.76], [-6.99, 1.38, 10.94], [-7.0, 5.58, 11.02], [-8.74, 1.2, 11.49], [-6.99, 8.1, 11.88], [-8.74, 3.81, 12.63], [-6.99, 1.74, 13.01], [-8.74, 6.36, 13.48], [-8.74, 1.59, 13.56], [-6.99, 7.67, 13.79], [-8.74, 4.78, 14.02], [-8.74, 0.0, 14.09], [-6.99, 4.62, 14.57], [-8.74, 2.55, 14.95], [-10.49, 7.24, 15.7], [-8.74, 5.17, 16.08], [-10.49, 0.81, 16.56], [-10.49, 5.01, 16.64], [-8.74, 2.12, 16.86], [-6.99, 8.2, 17.09], [-6.99, 3.43, 17.17], [-8.74, 8.05, 17.65], [-6.99, 5.98, 18.03], [-8.74, 1.69, 18.78], [-7.02, 8.65, 19.14], [-8.96, 4.29, 19.97], [-8.73, 8.48, 19.7], [-7.51, 5.58, 19.78], [-8.82, 2.47, 20.24], [-8.66, 7.02, 20.48], [-7.05, 2.49, 20.6], [-8.73, 0.62, 21.1], [-0.25, 4.98, 23.35], [-8.34, 3.44, 22.61], [-1.28, 8.09, 24.04], [-10.25, 3.17, 22.89], [-8.98, 0.69, 23.03], [-6.77, 7.05, 24.12], [-6.88, 2.77, 25.38], [-8.68, 6.6, 24.25], [-6.3, 5.53, 25.44], [-3.02, 2.41, 36.56], [-5.64, 3.9, 35.44], [-3.02, 5.38, 34.76], [-3.03, 2.39, 33.56], [-5.64, 3.88, 32.37], [-3.02, 5.36, 31.42], [-3.02, 2.37, 30.35], [-5.63, 3.85, 29.33], [-3.06, 5.27, 28.24], [-3.05, 2.28, 27.12], [-5.4, 3.9, 26.09], [-2.22, 4.48, 24.55], [-8.27, 2.41, 36.56], [-0.4, 3.9, 35.44], [-8.27, 5.38, 34.76], [-8.27, 2.39, 33.56], [-0.4, 3.88, 32.37], [-8.27, 5.36, 31.42], [-8.27, 2.37, 30.35], [-0.42, 3.88, 29.42], [-8.32, 5.31, 28.19], [-8.28, 2.25, 26.86], [-0.18, 4.0, 26.51], [-8.03, 4.46, 24.48], [-5.64, 6.9, 36.56], [-8.27, 8.38, 35.44], [-5.65, 0.9, 34.76], [-5.65, 6.87, 33.56], [-8.27, 8.37, 32.37], [-5.65, 0.88, 31.42], [-5.65, 6.86, 30.35], [-8.26, 8.34, 29.15], [-5.68, 0.88, 28.25], [-5.6, 6.92, 26.88], [-8.56, 8.22, 25.76], [-5.69, 1.1, 24.53], [-0.4, 6.9, 36.56], [-3.02, 8.38, 35.44], [-0.4, 0.9, 34.76], [-0.4, 6.87, 33.56], [-3.02, 8.37, 32.37], [-0.4, 0.88, 31.42], [-0.4, 6.86, 30.35], [-3.05, 8.35, 29.18], [-0.41, 0.99, 28.22], [-0.5, 7.04, 27.25], [-3.18, 8.09, 25.2], [-0.66, 1.16, 24.76]], "relaxed_positions_A": [[-5.21, 5.87, 6.64], [-3.5, 3.95, 6.77], [-5.19, 8.54, 7.16], [-5.36, 3.99, 7.31], [-3.5, 1.22, 7.68], [-5.21, 7.05, 7.84], [-5.23, 2.17, 7.42], [-3.48, 6.85, 8.44], [-5.34, 4.51, 8.87], [-6.98, 0.5, 9.51], [-5.23, 7.35, 9.92], [-7.01, 2.96, 10.45], [-6.99, 7.14, 10.47], [-5.24, 4.26, 10.76], [-3.5, 1.38, 10.94], [-3.5, 5.58, 11.02], [-5.25, 1.2, 11.49], [-3.5, 8.1, 11.88], [-5.24, 3.81, 12.63], [-3.5, 1.74, 13.01], [-5.24, 6.36, 13.48], [-5.24, 1.59, 13.56], [-3.5, 7.67, 13.79], [-5.24, 4.78, 14.02], [-5.24, 0.0, 14.09], [-3.5, 4.62, 14.57], [-5.24, 2.55, 14.95], [-6.99, 7.24, 15.7], [-5.24, 5.17, 16.08], [-6.99, 0.81, 16.56], [-6.99, 5.01, 16.64], [-5.24, 2.12, 16.86], [-3.5, 8.2, 17.09], [-3.5, 3.43, 17.17], [-5.24, 8.05, 17.65], [-3.5, 5.98, 18.03], [-5.24, 1.69, 18.78], [-3.47, 8.56, 19.21], [-5.2, 4.12, 20.64], [-5.21, 8.14, 19.54], [-3.71, 5.2, 19.88], [-5.26, 2.24, 20.35], [-5.01, 6.73, 20.38], [-3.48, 2.35, 21.26], [-5.2, 0.36, 21.02], [-6.75, 5.62, 22.81], [-5.63, 2.43, 22.76], [-7.75, 9.14, 25.18], [-6.62, 3.87, 21.95], [-6.81, 8.86, 21.98], [-5.18, 6.2, 23.61], [-3.28, 0.71, 23.41], [-5.32, 7.92, 24.67], [-4.14, 2.2, 25.25], [-1.71, 5.87, 6.64], [-0.0, 3.95, 6.77], [-1.69, 8.54, 7.16], [-1.87, 3.99, 7.31], [-0.0, 1.22, 7.68], [-1.72, 7.05, 7.84], [-1.73, 2.17, 7.42], [-10.47, 6.85, 8.44], [-1.85, 4.51, 8.87], [-3.48, 0.5, 9.51], [-1.74, 7.35, 9.92], [-3.51, 2.96, 10.45], [-3.49, 7.14, 10.47], [-1.74, 4.26, 10.76], [-0.0, 1.38, 10.94], [-0.0, 5.58, 11.02], [-1.75, 1.2, 11.49], [0.0, 8.1, 11.88], [-1.75, 3.81, 12.63], [0.0, 1.74, 13.01], [-1.75, 6.36, 13.48], [-1.75, 1.59, 13.56], [0.0, 7.67, 13.79], [-1.75, 4.78, 14.02], [-1.75, 0.0, 14.09], [0.0, 4.62, 14.57], [-1.75, 2.55, 14.95], [-3.5, 7.24, 15.7], [-1.75, 5.17, 16.08], [-3.5, 0.81, 16.56], [-3.5, 5.01, 16.64], [-1.75, 2.12, 16.86], [0.0, 8.2, 17.09], [0.0, 3.43, 17.17], [-1.75, 8.05, 17.65], [0.0, 5.98, 18.03], [-1.75, 1.69, 18.78], [-10.51, 8.7, 19.2], [-2.04, 4.12, 20.12], [-1.71, 8.24, 19.59], [-0.48, 5.22, 19.82], [-1.85, 2.32, 20.34], [-1.7, 6.75, 20.32], [-0.17, 2.42, 21.38], [-1.82, 0.36, 21.16], [-4.25, 4.38, 23.76], [-1.73, 3.07, 23.39], [-3.52, 6.87, 22.89], [-3.72, 2.61, 23.15], [-3.58, 8.52, 21.78], [0.17, 6.84, 23.92], [-9.68, 3.06, 24.74], [-3.28, 6.44, 25.64], [-0.79, 5.49, 25.26], [-8.7, 5.87, 6.64], [-6.99, 3.95, 6.77], [-8.68, 8.54, 7.16], [-8.86, 3.99, 7.31], [-6.99, 1.22, 7.68], [-8.71, 7.05, 7.84], [-8.72, 2.17, 7.42], [-6.97, 6.85, 8.44], [-8.84, 4.51, 8.87], [-10.47, 0.5, 9.51], [-8.73, 7.35, 9.92], [-0.02, 2.96, 10.45], [-10.48, 7.14, 10.47], [-8.73, 4.26, 10.76], [-6.99, 1.38, 10.94], [-7.0, 5.58, 11.02], [-8.74, 1.2, 11.49], [-6.99, 8.1, 11.88], [-8.74, 3.81, 12.63], [-6.99, 1.74, 13.01], [-8.74, 6.36, 13.48], [-8.74, 1.59, 13.56], [-6.99, 7.67, 13.79], [-8.74, 4.78, 14.02], [-8.74, 0.0, 14.09], [-6.99, 4.62, 14.57], [-8.74, 2.55, 14.95], [-10.49, 7.24, 15.7], [-8.74, 5.17, 16.08], [-10.49, 0.81, 16.56], [-10.49, 5.01, 16.64], [-8.74, 2.12, 16.86], [-6.99, 8.2, 17.09], [-6.99, 3.43, 17.17], [-8.74, 8.05, 17.65], [-6.99, 5.98, 18.03], [-8.74, 1.69, 18.78], [-6.96, 8.54, 19.24], [-9.31, 4.18, 19.94], [-8.75, 8.49, 19.55], [-8.05, 5.49, 19.48], [-8.89, 2.4, 20.28], [-8.82, 7.03, 20.42], [-7.12, 2.64, 20.59], [-8.67, 0.64, 21.06], [-0.23, 5.38, 22.79], [-8.4, 3.65, 22.53], [-1.24, 8.05, 24.47], [-10.31, 3.58, 22.89], [-9.19, -0.76, 22.33], [-7.12, 7.35, 23.95], [-6.89, 2.86, 25.34], [-8.72, 6.5, 24.79], [-6.14, 5.62, 25.28], [-3.2, 2.19, 36.54], [-5.82, 3.67, 35.42], [-3.2, 5.16, 34.74], [-3.2, 2.16, 33.53], [-5.82, 3.65, 32.35], [-3.2, 5.14, 31.4], [-3.2, 2.14, 30.32], [-5.82, 3.64, 29.2], [-3.19, 4.86, 28.24], [-3.25, 1.84, 27.04], [-5.15, 3.88, 25.64], [-2.28, 5.22, 23.74], [-8.44, 2.19, 36.54], [-0.58, 3.67, 35.42], [-8.44, 5.16, 34.74], [-8.45, 2.16, 33.53], [-0.58, 3.65, 32.35], [-8.45, 5.14, 31.4], [-8.45, 2.14, 30.32], [-0.56, 3.58, 29.28], [-8.55, 5.15, 28.17], [-8.53, 1.85, 26.16], [-0.48, 3.78, 26.13], [-7.93, 4.51, 24.45], [-5.82, 6.67, 36.54], [-8.44, 8.16, 35.42], [-5.82, 0.67, 34.74], [-5.82, 6.65, 33.53], [-8.44, 8.14, 32.35], [-5.82, 0.65, 31.4], [-5.82, 6.63, 30.32], [-8.48, 8.1, 29.39], [-5.94, 0.55, 28.3], [-5.11, 6.85, 26.66], [-8.53, 7.74, 26.38], [-5.89, 1.09, 24.49], [-0.58, 6.67, 36.54], [-3.2, 8.16, 35.42], [-0.58, 0.67, 34.74], [-0.58, 6.65, 33.53], [-3.2, 8.14, 32.35], [-0.58, 0.65, 31.4], [-0.58, 6.63, 30.32], [-3.2, 8.19, 29.32], [-0.45, 0.63, 28.17], [-1.42, 6.98, 26.53], [-3.28, 8.11, 24.52], [-1.15, 0.84, 23.1]], "largest_force_eV_per_A": 0.172}, "notes_on_the_results": {"warnings": ["The Fermi level has reached r²SCAN's own conduction band, whose carriers hold it back, so the barriers are less sure. The edges are read just behind the relaxed atoms.", "The joined cell has rearranged, moving an atom of O in ZnV₂O₆ by 3.0 Å and an atom of Lu in LuMg by 1.9 Å, and another search could end elsewhere.", "The crystals have begun to react or mix, and the values include that. These atoms have lost at least half of their shortest bonds to their own crystal, and are bonded to the other: 3 O of ZnV₂O₆ (from V to Mg), 2 Zn of ZnV₂O₆ (from O to Lu) and 1 Lu of LuMg (from Mg to O).", "In the joined cell, through much of the slab of LuMg, some distances between neighbours have changed by about 0.5 Å beyond any strain, so it may no longer have the structure that is named.", "Relaxation hadn't settled in the joined cell (0.17 eV/Å).", "The 4f electrons of Lu are held in the core, as for a trivalent atom. The earlier builds, which ran the first relaxations and any first HSE06 run, had pslibrary's PAW files with an added f projector that was set by agreement with VASP."]}, "run_times": ["structure search with the learned potential PET-MAD and D3 (210 atoms): 737 s on 16 vCPUs (Intel Xeon).", "r²SCAN+rVV10 potentials and edges of a bulk crystal in our DFT code (9 atoms): 8 s on 16 vCPUs (AMD EPYC).", "HSE06 band edges of a bulk crystal in our DFT code (9 atoms): 9 s on 16 vCPUs (AMD EPYC).", "r²SCAN+rVV10 relaxation of a slab in our DFT code, 8 runs (48 to 210 atoms): 138 to 8,776 s each on 16 vCPUs (Intel Xeon).", "r²SCAN+rVV10 single point of a slab in our DFT code, 2 runs (210 atoms): 1,906 to 4,422 s each on 60 vCPUs (AMD EPYC, Intel Xeon).", "r²SCAN+rVV10 relaxation of a slab in our DFT code (162 atoms): 223 s on 16 vCPUs (Intel Xeon).", "r²SCAN+rVV10 single point of a slab in our DFT code (162 atoms): 367 s on 16 vCPUs (Intel Xeon).", "r²SCAN+rVV10 single point of a slab in our DFT code, 2 runs (48 atoms): 276 to 396 s each on 16 vCPUs (Intel Xeon).", "r²SCAN+rVV10 single point of a slab in our DFT code, 2 runs (210 atoms): 252 to 328 s each on 32 vCPUs (AMD EPYC, Intel Xeon).", "r²SCAN+rVV10 single point of a slab in our DFT code (162 atoms): 535 s on 16 vCPUs (Intel Xeon).", "r²SCAN+rVV10 single point of a slab in our DFT code, 2 runs (48 atoms): 44 to 134 s each on 8 vCPUs (AMD EPYC).", "potentials and band edges of a bulk crystal in our DFT code, in r²SCAN+rVV10 (9 atoms): 9 s on 16 vCPUs (Intel Xeon).", "HSE06 band edges of ZnV₂O₆, at listed points and over the zone, in our DFT code (9 atoms): 15 s on 16 vCPUs (Intel Xeon)."]}